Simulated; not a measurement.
{"material": "Fm-3m Ir(110) on P6₃mc AlN(11-20)", "family": "metals on semiconductors and insulators", "design": {"substrate": "AlN", "film": "Ir", "fit": 1}, "method": "One abrupt interface between two stoichiometric slabs in vacuum, at 0 K, with the film strained to the substrate. Indices are on the axes of each space group's standard setting. Each crystal was relaxed beforehand in r²SCAN+rVV10 in VASP. The learned potential PET-MAD ranked its faces and endings, and with D3 chose the arrangement, and but for magnetic metals and some other magnets set the film's thinning and inner displacements and each slab's far face, which DFT holds as they are. r²SCAN+rVV10 in our DFT code (PAW, 480 eV, dipole correction) relaxed up to 6 Å on each side of the interface, and the same atoms of each slab alone, for up to three pairs of endings. The values are those of the pair with the highest work of separation less the cost of its two cuts, which is the potential's less what the bare slabs gain in DFT. Band edges are those of the unstrained bulk crystals in HSE06, plus any spin–orbit shift from r²SCAN in VASP, lined up by the atoms' potentials in each slab's middle, and followed to the interface along any field there.", "check_against_measurements": {"summary": "The barriers were compared with published measurements on 249 pairs, whatever face was measured and with a pair's two barriers related by its measured gap, and were 0.45 eV off for electrons and 0.53 for holes (root mean square), with the largest misses on wide gaps. Their differences between two substrates under one metal beat predicting none, though for electrons only narrowly without the gaps of over 5 eV, but those between two metals on one substrate didn't: they were 0.44 eV off against 0.38, though 70% of those measured at 0.2 eV or more had the right sign. The works were compared with those of 62 pairs, mostly from liquid drops on ceramics or glass and then raised by 28% (the median by which the solid metals' calculated surface energies exceed their liquids' measured surface tensions), and were 0.76 J/m² too high on average, most of all on nitrides, SiC and diamond, and their differences were worse than predicting none (1.04 against 0.54 J/m²). The dipole is unchecked. Where two metals' barriers were calculated to differ by 0.65 eV or more, the measured difference was typically a third of that, so a ranking of metals is the calculation's, and may not hold in real contacts. The 25 electron barriers that were calculated at 0.6 eV or less, with 1.5 eV or more for holes, were 0.5 eV too low on average. About a fifth of the library was added after this comparison: most of its magnets, ordered alloys and semimetals, every crystal of over 24 atoms, and those with Pr, Nd or a noble gas. Eleven electron barriers with those metals, seven of them Cr's, were then 0.77 eV off, or 0.43 without Cr on BN, which was 2.2 eV too low. Three more were stopped unfinished.", "properties": {"electron barrier": {"bar": "missed, with an error in a change of substrate of 0.63 eV, against a bar of 0.40 and 1.31 for predicting no change", "least_change_taken_as_resolved": "0.65 eV"}, "hole barrier": {"bar": "missed, with an error in a change of substrate of 0.80 eV, against a bar of 0.40 and 1.71 for predicting no change", "least_change_taken_as_resolved": "0.8 eV"}}, "failed": {"a barrier's change between two metals on one substrate": "an error of 0.44 eV, against a bar of 0.40 and 0.38 for predicting no change", "work of separation": "an error in a change of 1.04 J/m², against a bar of 0.45 and 0.54 for predicting no change"}}, "known_limit": "Against measurements of liquid metals on crystals with a gap, this method's works of separation did worse than predicting no change. They are those of ideal, clean faces, and can be many times the measured ones, above all on diamond, SiC and nitrides.", "warnings": ["Nothing tests how far the two crystals would react in time, or whether this interface could be grown. Other faces, endings or oxygen contents can give very different values."], "substrate": {"formula": "AlN", "space_group": "P6_3mc", "lattice_lengths_A": [3.102, 3.102, 4.972], "face": "(11-20)", "cells_in_the_ending": 1, "outer_planes_before_relaxing": "Al₂N₂, Al₂N₂ at 1.6 Å", "on_the_relaxed_bare_face": "each element's outermost atom lies at a depth of 0.0 Å for N and 0.2 Å for Al", "hse06_gap_eV": 5.64, "r2scan_rvv10_gap_without_spin_orbit_coupling_eV": 4.88, "spin_orbit_coupling_included": false, "bare_ionisation_energy_eV": 6.85, "bare_electron_affinity_eV": 1.2}, "film": {"formula": "Ir", "space_group": "Fm-3m", "lattice_lengths_A": [3.833, 3.833, 3.833], "face": "(110)", "cells_in_the_ending": 1, "outer_planes_before_relaxing": "Ir, Ir at 1.4 Å, Ir at 2.7 Å", "note": "The lattice lengths are the unstrained crystal's, and the bare levels the strained film's.", "bare_work_function_eV": 5.15}, "fit": "8 cells of Ir(110) on 3 of AlN(11-20), with [1-10] along [1-100], in 80.1 Å² and 216 atoms; the film is strained by −0.9% and −2.7% in the plane and +1.5% along its normal", "values": {"electron_barrier_eV": 3.14, "hole_barrier_eV": 2.51, "work_of_separation_J_per_m2": 2.83, "shortest_distance_across_A": 2.07, "interface_dipole_eV": 0.81}, "standard_errors": {}, "definitions": {"electron_barrier_eV": "The substrate's conduction edge less the Fermi level.", "hole_barrier_eV": "The Fermi level less the substrate's valence edge.", "work_of_separation_J_per_m2": "The energy to part the interface into two relaxed slabs, with the film still strained.", "shortest_distance_across_A": "The shortest distance between an atom of the substrate and one of the film.", "interface_dipole_eV": "How far joining raises the film's levels against the substrate's, from where a common vacuum level puts them."}, "search": ["the learned potential PET-MAD, with D3's dispersion, relaxed 32 placings, and has a work of separation of 2.73 J/m² for this one", "AlN ends, before relaxing and in one cell of its face, in Al₂N₂, Al₂N₂ at 1.6 Å"], "other_endings": [], "bonding": "shortest distance across 2.07 Å (Ir–N, the film's atom first); contacts within 1.17 times their covalent radii and 0.7 Å of both atoms' shortest: Ir–N 7.5 per nm² at 2.07–2.28 Å, Ir–Al 7.5 per nm² at 2.37–2.60 Å", "structure": {"cell_A": [[0.0, 5.372, 0.0], [-14.915, 0.0, 0.0], [0.0, 0.0, 43.2]], "symbols": "Al Al N N Al Al N N Al Al N N Al Al N N Al Al N N Al Al N N Al Al N N Al Al N N Al Al N N Al Al N N Al Al N N Al Al N N Al Al N N Al Al N N Al Al N N Al Al N N Al Al N N Al Al N N Al Al N N Al Al N N Al Al N N Al Al N N Al Al N N Al Al N N Al Al N N Al Al N N Al Al N N Al Al N N Al Al N N Al Al N N Al Al N N Al Al N N Al Al N N Al Al N N Al Al N N Al Al N N Ir Ir Ir Ir Ir Ir Ir Ir Ir Ir Ir Ir Ir Ir Ir Ir Ir Ir Ir Ir Ir Ir Ir Ir Ir Ir Ir Ir Ir Ir Ir Ir Ir Ir Ir Ir Ir Ir Ir Ir Ir Ir Ir Ir Ir Ir Ir Ir Ir Ir Ir Ir Ir Ir Ir Ir Ir Ir Ir Ir Ir Ir Ir Ir Ir Ir Ir Ir Ir Ir Ir Ir", "substrate_atoms": 144, "positions_from_the_learned_potential_A": [[-5.07, 0.73, 6.85], [-7.56, 4.64, 6.84], [-6.84, 0.9, 6.68], [-9.32, 4.48, 6.68], [-4.97, 3.57, 8.16], [-7.46, 1.8, 8.16], [-6.87, 3.58, 8.2], [-9.35, 1.79, 8.2], [-4.98, 0.89, 9.77], [-7.47, 4.48, 9.77], [-6.88, 0.91, 9.75], [-9.37, 4.47, 9.75], [-4.98, 3.58, 11.31], [-7.47, 1.79, 11.31], [-6.88, 3.58, 11.3], [-9.36, 1.79, 11.31], [-4.98, 0.9, 12.85], [-7.47, 4.48, 12.85], [-6.88, 0.9, 12.85], [-9.36, 4.48, 12.85], [-4.98, 3.58, 14.4], [-7.47, 1.79, 14.4], [-6.88, 3.58, 14.4], [-9.36, 1.79, 14.4], [-4.98, 0.9, 15.96], [-7.47, 4.48, 15.96], [-6.88, 0.9, 15.96], [-9.36, 4.48, 15.96], [-4.98, 3.58, 17.51], [-7.47, 1.79, 17.51], [-6.88, 3.58, 17.51], [-9.36, 1.79, 17.51], [-4.98, 0.89, 19.05], [-7.46, 4.48, 19.06], [-6.88, 0.9, 19.06], [-9.36, 4.48, 19.05], [-4.98, 3.57, 20.57], [-7.47, 1.81, 20.6], [-6.88, 3.6, 20.64], [-9.36, 1.8, 20.59], [-5.02, 0.85, 22.15], [-7.47, 4.51, 22.2], [-6.9, 0.92, 22.17], [-9.36, 4.47, 22.13], [-4.96, 3.5, 23.52], [-7.41, 1.87, 23.72], [-6.8, 3.65, 23.72], [-9.31, 1.82, 23.6], [-0.1, 0.73, 6.85], [-2.59, 4.64, 6.84], [-1.86, 0.9, 6.68], [-4.35, 4.48, 6.68], [-14.91, 3.57, 8.16], [-2.48, 1.8, 8.16], [-1.89, 3.58, 8.2], [-4.38, 1.79, 8.2], [-0.01, 0.89, 9.77], [-2.49, 4.48, 9.77], [-1.91, 0.91, 9.75], [-4.39, 4.47, 9.75], [-0.01, 3.58, 11.31], [-2.49, 1.79, 11.31], [-1.9, 3.58, 11.3], [-4.39, 1.79, 11.31], [-0.01, 0.9, 12.85], [-2.49, 4.48, 12.85], [-1.91, 0.9, 12.85], [-4.39, 4.48, 12.85], [-0.01, 3.58, 14.4], [-2.49, 1.79, 14.4], [-1.91, 3.58, 14.4], [-4.39, 1.79, 14.4], [-0.01, 0.9, 15.96], [-2.49, 4.48, 15.96], [-1.91, 0.9, 15.96], [-4.39, 4.48, 15.96], [-0.01, 3.58, 17.51], [-2.49, 1.79, 17.51], [-1.91, 3.58, 17.51], [-4.39, 1.79, 17.51], [-0.01, 0.89, 19.06], [-2.49, 4.48, 19.04], [-1.9, 0.89, 19.05], [-4.39, 4.48, 19.05], [-0.01, 3.56, 20.6], [-2.5, 1.79, 20.58], [-1.9, 3.58, 20.59], [-4.4, 1.78, 20.62], [-0.02, 0.86, 22.2], [-2.47, 4.5, 22.12], [-1.91, 0.9, 22.13], [-4.35, 4.47, 22.11], [-14.87, 3.5, 23.72], [-2.58, 1.81, 23.61], [-1.86, 3.55, 23.6], [-4.46, 1.73, 23.69], [-10.05, 0.73, 6.85], [-12.53, 4.64, 6.84], [-11.81, 0.9, 6.68], [-14.29, 4.48, 6.68], [-9.94, 3.57, 8.16], [-12.43, 1.8, 8.16], [-11.84, 3.58, 8.2], [-14.32, 1.79, 8.2], [-9.95, 0.89, 9.77], [-12.44, 4.48, 9.77], [-11.85, 0.91, 9.75], [-14.34, 4.47, 9.75], [-9.95, 3.58, 11.31], [-12.44, 1.79, 11.31], [-11.85, 3.58, 11.3], [-14.33, 1.79, 11.31], [-9.95, 0.9, 12.85], [-12.44, 4.48, 12.85], [-11.85, 0.9, 12.85], [-14.34, 4.48, 12.85], [-9.95, 3.58, 14.4], [-12.44, 1.79, 14.4], [-11.85, 3.58, 14.4], [-14.34, 1.79, 14.4], [-9.95, 0.9, 15.96], [-12.44, 4.48, 15.96], [-11.85, 0.9, 15.96], [-14.34, 4.48, 15.96], [-9.95, 3.58, 17.51], [-12.44, 1.79, 17.51], [-11.85, 3.58, 17.51], [-14.34, 1.79, 17.51], [-9.95, 0.89, 19.04], [-12.44, 4.48, 19.05], [-11.85, 0.89, 19.05], [-14.33, 4.47, 19.06], [-9.96, 3.58, 20.58], [-12.44, 1.8, 20.57], [-11.85, 3.59, 20.62], [-14.34, 1.77, 20.64], [-9.92, 0.87, 22.12], [-12.48, 4.52, 22.15], [-11.8, 0.9, 22.11], [-14.35, 4.46, 22.17], [-10.04, 3.56, 23.61], [-12.41, 1.87, 23.52], [-11.92, 3.64, 23.69], [-14.26, 1.73, 23.72], [-2.0, 4.02, 36.52], [-0.14, 5.36, 35.29], [-2.01, 4.02, 33.88], [-0.14, 5.37, 32.48], [-2.01, 4.02, 31.15], [-0.13, 5.36, 29.77], [-2.02, 4.02, 28.37], [-0.13, 5.28, 26.99], [-2.02, 3.97, 25.6], [-13.19, 4.02, 36.52], [-11.33, 5.36, 35.29], [-13.19, 4.02, 33.88], [-11.33, 5.37, 32.48], [-13.2, 4.02, 31.15], [-11.34, 5.37, 29.78], [-13.16, 4.01, 28.34], [-11.33, 0.03, 26.95], [-13.11, 4.0, 25.56], [-9.46, 4.02, 36.52], [-7.6, 5.36, 35.29], [-9.47, 4.02, 33.88], [-7.6, 5.37, 32.48], [-9.47, 4.02, 31.15], [-7.59, 0.0, 29.77], [-9.46, 4.01, 28.48], [-7.59, 0.08, 26.99], [-9.43, 4.15, 25.83], [-5.73, 4.02, 36.52], [-3.87, 5.36, 35.29], [-5.74, 4.02, 33.88], [-3.87, 5.37, 32.48], [-5.74, 4.02, 31.15], [-3.88, 5.36, 29.78], [-5.76, 4.03, 28.35], [-3.87, 5.33, 26.95], [-5.82, 4.06, 25.68], [-2.0, 1.34, 36.52], [-0.14, 2.68, 35.29], [-2.01, 1.34, 33.88], [-0.14, 2.68, 32.48], [-2.01, 1.34, 31.15], [-0.13, 2.69, 29.78], [-2.01, 1.35, 28.48], [-0.16, 2.67, 26.99], [-1.98, 1.21, 25.83], [-13.19, 1.34, 36.52], [-11.33, 2.68, 35.29], [-13.19, 1.34, 33.88], [-11.33, 2.68, 32.48], [-13.2, 1.34, 31.15], [-11.34, 2.67, 29.78], [-13.21, 1.33, 28.35], [-11.31, 2.68, 26.97], [-13.27, 1.3, 25.68], [-9.46, 1.34, 36.52], [-7.6, 2.68, 35.29], [-9.47, 1.34, 33.88], [-7.6, 2.68, 32.48], [-9.47, 1.34, 31.15], [-7.59, 2.67, 29.78], [-9.48, 1.33, 28.37], [-7.61, 2.69, 26.99], [-9.47, 1.39, 25.59], [-5.73, 1.34, 36.52], [-3.87, 2.68, 35.29], [-5.74, 1.34, 33.88], [-3.87, 2.68, 32.48], [-5.74, 1.34, 31.15], [-3.88, 2.69, 29.78], [-5.7, 1.34, 28.34], [-3.86, 2.68, 26.97], [-5.65, 1.36, 25.56]], "relaxed_positions_A": [[-5.07, 0.73, 6.85], [-7.56, 4.64, 6.84], [-6.84, 0.9, 6.68], [-9.32, 4.48, 6.68], [-4.97, 3.57, 8.16], [-7.46, 1.8, 8.16], [-6.87, 3.58, 8.2], [-9.35, 1.79, 8.2], [-4.98, 0.89, 9.77], [-7.47, 4.48, 9.77], [-6.88, 0.91, 9.75], [-9.37, 4.47, 9.75], [-4.98, 3.58, 11.31], [-7.47, 1.79, 11.31], [-6.88, 3.58, 11.3], [-9.36, 1.79, 11.31], [-4.98, 0.9, 12.85], [-7.47, 4.48, 12.85], [-6.88, 0.9, 12.85], [-9.36, 4.48, 12.85], [-4.98, 3.58, 14.4], [-7.47, 1.79, 14.4], [-6.88, 3.58, 14.4], [-9.36, 1.79, 14.4], [-4.98, 0.9, 15.96], [-7.47, 4.48, 15.96], [-6.88, 0.9, 15.96], [-9.36, 4.48, 15.96], [-4.98, 3.58, 17.51], [-7.47, 1.79, 17.51], [-6.88, 3.58, 17.51], [-9.36, 1.79, 17.51], [-4.98, 0.89, 19.06], [-7.47, 4.48, 19.07], [-6.88, 0.9, 19.07], [-9.36, 4.48, 19.06], [-4.99, 3.57, 20.59], [-7.47, 1.81, 20.62], [-6.88, 3.6, 20.64], [-9.36, 1.79, 20.6], [-5.02, 0.86, 22.16], [-7.48, 4.51, 22.22], [-6.9, 0.92, 22.18], [-9.37, 4.46, 22.15], [-4.95, 3.5, 23.54], [-7.4, 1.87, 23.76], [-6.78, 3.64, 23.71], [-9.31, 1.82, 23.63], [-0.1, 0.73, 6.85], [-2.59, 4.64, 6.84], [-1.86, 0.9, 6.68], [-4.35, 4.48, 6.68], [-14.91, 3.57, 8.16], [-2.48, 1.8, 8.16], [-1.89, 3.58, 8.2], [-4.38, 1.79, 8.2], [-0.01, 0.89, 9.77], [-2.49, 4.48, 9.77], [-1.91, 0.91, 9.75], [-4.39, 4.47, 9.75], [-0.01, 3.58, 11.31], [-2.49, 1.79, 11.31], [-1.9, 3.58, 11.3], [-4.39, 1.79, 11.31], [-0.01, 0.9, 12.85], [-2.49, 4.48, 12.85], [-1.91, 0.9, 12.85], [-4.39, 4.48, 12.85], [-0.01, 3.58, 14.4], [-2.49, 1.79, 14.4], [-1.91, 3.58, 14.4], [-4.39, 1.79, 14.4], [-0.01, 0.9, 15.96], [-2.49, 4.48, 15.96], [-1.91, 0.9, 15.96], [-4.39, 4.48, 15.96], [-0.01, 3.58, 17.51], [-2.49, 1.79, 17.51], [-1.91, 3.58, 17.51], [-4.39, 1.79, 17.51], [-0.01, 0.89, 19.07], [-2.49, 4.48, 19.05], [-1.91, 0.89, 19.06], [-4.39, 4.48, 19.05], [-0.01, 3.56, 20.62], [-2.5, 1.79, 20.6], [-1.91, 3.58, 20.6], [-4.4, 1.78, 20.62], [-0.02, 0.86, 22.22], [-2.46, 4.5, 22.15], [-1.91, 0.91, 22.15], [-4.35, 4.48, 22.11], [-14.86, 3.5, 23.76], [-2.59, 1.79, 23.64], [-1.86, 3.55, 23.63], [-4.47, 1.73, 23.7], [-10.05, 0.73, 6.85], [-12.53, 4.64, 6.84], [-11.81, 0.9, 6.68], [-14.29, 4.48, 6.68], [-9.94, 3.57, 8.16], [-12.43, 1.8, 8.16], [-11.84, 3.58, 8.2], [-14.32, 1.79, 8.2], [-9.95, 0.89, 9.77], [-12.44, 4.48, 9.77], [-11.85, 0.91, 9.75], [-14.34, 4.47, 9.75], [-9.95, 3.58, 11.31], [-12.44, 1.79, 11.31], [-11.85, 3.58, 11.3], [-14.33, 1.79, 11.31], [-9.95, 0.9, 12.85], [-12.44, 4.48, 12.85], [-11.85, 0.9, 12.85], [-14.34, 4.48, 12.85], [-9.95, 3.58, 14.4], [-12.44, 1.79, 14.4], [-11.85, 3.58, 14.4], [-14.34, 1.79, 14.4], [-9.95, 0.9, 15.96], [-12.44, 4.48, 15.96], [-11.85, 0.9, 15.96], [-14.34, 4.48, 15.96], [-9.95, 3.58, 17.51], [-12.44, 1.79, 17.51], [-11.85, 3.58, 17.51], [-14.34, 1.79, 17.51], [-9.95, 0.9, 19.05], [-12.44, 4.48, 19.06], [-11.85, 0.9, 19.05], [-14.34, 4.47, 19.07], [-9.96, 3.58, 20.6], [-12.44, 1.8, 20.59], [-11.86, 3.59, 20.62], [-14.34, 1.77, 20.64], [-9.92, 0.87, 22.15], [-12.48, 4.51, 22.16], [-11.8, 0.89, 22.11], [-14.36, 4.45, 22.18], [-10.05, 3.58, 23.64], [-12.41, 1.87, 23.54], [-11.93, 3.64, 23.7], [-14.24, 1.73, 23.71], [-1.97, 4.02, 36.54], [-0.11, 5.37, 35.3], [-1.97, 4.02, 33.9], [-0.11, 5.37, 32.5], [-1.97, 4.03, 31.17], [-0.1, 5.36, 29.78], [-1.98, 4.02, 28.39], [-0.1, 5.3, 27.02], [-1.98, 3.99, 25.65], [-13.16, 4.02, 36.54], [-11.29, 5.37, 35.3], [-13.16, 4.02, 33.9], [-11.29, 5.37, 32.5], [-13.16, 4.03, 31.17], [-11.31, 5.37, 29.78], [-13.13, 4.02, 28.35], [-11.29, 0.02, 27.0], [-13.11, 4.01, 25.61], [-9.43, 4.02, 36.54], [-7.56, 5.37, 35.3], [-9.43, 4.02, 33.9], [-7.57, 5.37, 32.5], [-9.43, 4.03, 31.17], [-7.55, 0.01, 29.78], [-9.43, 4.02, 28.5], [-7.56, 0.06, 27.02], [-9.4, 4.13, 25.85], [-5.7, 4.02, 36.54], [-3.83, 5.37, 35.3], [-5.7, 4.02, 33.9], [-3.84, 5.37, 32.5], [-5.7, 4.03, 31.17], [-3.85, 5.36, 29.78], [-5.72, 4.03, 28.37], [-3.83, 5.35, 27.0], [-5.77, 4.06, 25.71], [-1.97, 1.34, 36.54], [-0.11, 2.68, 35.3], [-1.97, 1.34, 33.9], [-0.11, 2.68, 32.5], [-1.97, 1.34, 31.17], [-0.1, 2.69, 29.79], [-1.97, 1.35, 28.49], [-0.12, 2.68, 27.01], [-1.94, 1.24, 25.85], [-13.16, 1.34, 36.54], [-11.29, 2.68, 35.3], [-13.16, 1.34, 33.9], [-11.29, 2.68, 32.5], [-13.16, 1.34, 31.17], [-11.31, 2.68, 29.79], [-13.18, 1.34, 28.37], [-11.28, 2.68, 27.0], [-13.23, 1.31, 25.71], [-9.43, 1.34, 36.54], [-7.56, 2.68, 35.3], [-9.43, 1.34, 33.9], [-7.57, 2.68, 32.5], [-9.43, 1.34, 31.17], [-7.56, 2.68, 29.79], [-9.44, 1.35, 28.39], [-7.58, 2.68, 27.01], [-9.43, 1.38, 25.65], [-5.7, 1.34, 36.54], [-3.83, 2.68, 35.3], [-5.7, 1.34, 33.9], [-3.84, 2.68, 32.5], [-5.7, 1.34, 31.17], [-3.85, 2.69, 29.79], [-5.67, 1.35, 28.35], [-3.82, 2.68, 27.0], [-5.65, 1.36, 25.61]], "largest_force_eV_per_A": 0.079}, "run_times": ["structure search with the learned potential PET-MAD and D3 (216 atoms): 659 s on 16 vCPUs (AMD EPYC).", "r²SCAN+rVV10 potentials and edges of a bulk crystal in our DFT code (4 atoms): 4 s on 16 vCPUs (AMD EPYC).", "HSE06 band edges of a bulk crystal in our DFT code (4 atoms): 8 s on 16 vCPUs (Intel Xeon).", "r²SCAN+rVV10 relaxation of a slab in our DFT code, 3 runs (72 to 216 atoms): 155 to 812 s each on 16 vCPUs (AMD EPYC, Intel Xeon).", "r²SCAN+rVV10 single point of a slab in our DFT code, 3 runs (72 to 216 atoms): 62 to 629 s each on 16 vCPUs (AMD EPYC, Intel Xeon)."]}